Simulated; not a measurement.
{"property": "segregation of a dopant, solute or vacancy to a planar fault", "host": "GaSb", "host_structure": "zinc-blende", "fault": "coherent twin boundary on (1 1 1)", "guest": "B on a site of Ga, neutral", "series": ["Guests on sites of Ga at the coherent twin boundary on (1 1 1) in zinc-blende GaSb"], "definition": "A segregation energy is that of the cell with the guest at a site, less that with it at the reference, 8.4 Å from the fault's middle. A negative one means that the fault binds the guest. The twin is a rotated one, which keeps the crystal's polarity. The record is for this charge alone, which needn't be the stable one.", "method": "r²SCAN, with plane waves and PAW, in a fixed periodic cell of 240 sites, in which the faults lie 18 Å apart and the guest 15.0 Å from its images. The learned potential PET-MAD, which knows no charge, relaxed 20 starts, with the guest or its neighbours pushed off each site. r²SCAN relaxed every atom, from each ideal site, shaken and without symmetry. The plane waves faded out smoothly about a cutoff of 360 eV, with Gaussian smearing of 0.01 eV, and energies are taken to zero width. The k-mesh was 2×2×1, shifted off Γ. The DFT code's search for lower electronic states ran on each final structure, and included magnetic ones. HSE06 and PBEsol repeated the main sites as single points on r²SCAN's structures, at 300 and 300 eV. The structures were scaled by 0.997 for PBEsol, which brings the pure host to that functional's own volume. There is no spin–orbit coupling, and no vibration or temperature. Neighbours are listed out to 3.24 Å, or to 1.22 times the nearest one's distance if that is more.", "known_errors": "No segregation energy has been checked against a measurement. Wider or longer cells moved ten guests' energies by 0.003 eV (3%) on average, and at most by 0.019. A search with about three times the starts, and harder shakes, changed one of 32 cases drawn at random by over 0.01 eV: an interstitial H, by 0.08. None of those guests had a lone pair.", "segregation_energy_on_the_site_nearest_the_fault's_middle_eV": {"r2SCAN": 0.037, "HSE06": 0.033, "PBEsol": 0.03}, "agreement": "The methods agree on the sign. They span 0.007, or 21% of their mean size.", "lowest_site_near_the_fault": {"height_ang": 2.22, "segregation_energy_eV": {"r2SCAN": -0.009, "HSE06": -0.011, "PBEsol": -0.014}}, "sites": [{"height_ang": -1.34, "segregation_energy_eV": {"r2SCAN": 0.037, "HSE06": 0.033, "PBEsol": 0.03}, "r2SCAN": {"without_the_guest": {"stacking": "hexagonal", "neighbours_ang": "3 Sb at 2.657, 1 Sb at 2.672", "bader_charge_e": 0.38}, "neighbours_ang": "3 Sb at 2.368, 1 Sb at 2.393", "move_off_the_site_ang": 0.01, "bader_charge_e": -0.33, "gap_on_a_mesh_that_misses_the_band_edges_eV": 1.09}}, {"height_ang": 2.22, "segregation_energy_eV": {"r2SCAN": -0.009, "HSE06": -0.011, "PBEsol": -0.014}, "r2SCAN": {"without_the_guest": {"stacking": "cubic", "neighbours_ang": "4 Sb at 2.655", "bader_charge_e": 0.38}, "neighbours_ang": "1 Sb at 2.363, 3 Sb at 2.370", "move_off_the_site_ang": 0.0, "bader_charge_e": -0.33, "gap_on_a_mesh_that_misses_the_band_edges_eV": 1.1}}, {"height_ang": -4.88, "segregation_energy_eV": {"r2SCAN": 0.005}, "r2SCAN": {"without_the_guest": {"stacking": "cubic", "neighbours_ang": "4 Sb at 2.655", "bader_charge_e": 0.38}, "neighbours_ang": "2 Sb at 2.369, 2 Sb at 2.373", "move_off_the_site_ang": 0.0, "bader_charge_e": -0.33, "gap_on_a_mesh_that_misses_the_band_edges_eV": 1.11}}, {"height_ang": 5.76, "segregation_energy_eV": {"r2SCAN": -0.003}, "r2SCAN": {"without_the_guest": {"stacking": "cubic", "neighbours_ang": "4 Sb at 2.655", "bader_charge_e": 0.38}, "neighbours_ang": "2 Sb at 2.369, 2 Sb at 2.373", "move_off_the_site_ang": 0.01, "bader_charge_e": -0.33, "gap_on_a_mesh_that_misses_the_band_edges_eV": 1.11}}, {"height_ang": -8.42, "role": "the reference", "stands_at_eV": 0.0, "r2SCAN": {"without_the_guest": {"stacking": "cubic", "neighbours_ang": "4 Sb at 2.655", "bader_charge_e": 0.38}, "neighbours_ang": "2 Sb at 2.369, 2 Sb at 2.373", "move_off_the_site_ang": 0.0, "bader_charge_e": -0.33, "gap_on_a_mesh_that_misses_the_band_edges_eV": 1.11}}], "change_in_the_fault's_energy_for_each_percent_of_those_sites_mJ_per_m2": {"about": "It's an estimate for dilute guests spread at random, with no segregation. One part sums the energies on the 3 atomic planes of Ga nearest the fault, and is uncertain by about 0.1, from the reference alone. The other is from the fault's own stress, as each per cent changes the lattice by −0.145%, taken as alike along all axes.", "r2SCAN": -0.1, "its_parts": {"from_the_sites": 0.3, "from_the_lattice": -0.4}}, "relaxation_volume_at_the_reference_from_the_cell's_pressure_r2SCAN_ang3": -25.2, "clean_fault_r2SCAN": {"energy_mJ_per_m2": 21.5, "expansion_along_the_normal_ang": 0.014, "volume_for_each_site_ang3": 28.85}, "perfect_crystal_r2SCAN": {"space_group": "F-43m (216)", "unstrained_cell_to_which_the_indices_refer": {"a_ang": 6.132, "b_ang": 6.132, "c_ang": 6.132, "alpha": 90.0, "beta": 90.0, "gamma": 90.0}, "bulk_modulus_at_fixed_shape_and_sites_GPa": 54, "unstrained_gap_eV": 0.42}, "structures_r2SCAN": {"about": "The atoms are those nearest the guest, in Å from it, with z along the fault's normal.", "cell_ang": [[13.009, -7.511, 0.0], [0.0, 15.021, 0.0], [0.0, 0.0, 35.433]], "at_a_height_of_-1.34_ang": ["B 0.000 0.000 0.000", "Sb 1.934 1.117 -0.783", "Sb -0.002 -2.236 -0.783", "Sb -1.937 1.117 -0.783", "Sb -0.001 -0.002 2.393", "Ga 2.117 1.223 -3.460", "Ga -0.001 -2.446 -3.460", "Ga -2.119 1.222 -3.460", "Ga 2.110 3.689 0.015", "Ga 4.250 -0.017 0.015", "Ga -2.140 -3.673 0.015", "Ga 2.138 -3.674 0.015", "Ga -2.113 3.689 0.016", "Ga -4.251 -0.017 0.015", "Ga 2.128 1.228 3.489", "Ga -2.132 1.228 3.489", "Ga -0.002 -2.462 3.489"], "at_the_reference": ["B 0.000 0.000 0.000", "Sb 0.000 -0.002 2.367", "Sb 1.936 1.118 -0.789", "Sb -0.001 -2.237 -0.789", "Sb -1.939 1.118 -0.788", "Ga 0.000 2.457 3.456", "Ga -2.129 -1.231 3.456", "Ga 2.130 -1.231 3.456", "Ga 2.116 1.223 -3.469", "Ga -0.002 -2.444 -3.469", "Ga -2.119 1.223 -3.468", "Ga 2.117 3.688 0.003", "Ga 4.252 -0.010 0.002", "Ga -2.136 -3.678 0.002", "Ga 2.134 -3.679 0.002", "Ga -4.254 -0.010 0.003", "Ga -2.119 3.688 0.003"]}, "run_times": ["r²SCAN relaxation of the perfect crystal, in the DFT code (2 atoms): 9 s on 8 vCPUs (AMD EPYC).", "r²SCAN relaxation of a fault, with single points of it and of the perfect crystal, in the DFT code (20 atoms): 244 s on 16 vCPUs (Intel Xeon).", "a search of a guest's sites and forms on the learned potential PET-MAD (240 atoms): 139 s on 16 vCPUs (AMD EPYC).", "r²SCAN runs of the wide cell without a guest, in the DFT code, 2 runs (240 atoms): 61 to 748 s each on 16 vCPUs (AMD EPYC, Intel Xeon).", "r²SCAN relaxation and single point of a guest at one site, in the DFT code, 5 runs (240 atoms): 670 to 1,502 s each on 16 vCPUs (AMD EPYC, Intel Xeon).", "HSE06 single points on r²SCAN's structures, in the DFT code (240 atoms): 4,342 s on 32 vCPUs (AMD EPYC).", "PBEsol search for the perfect crystal's volume, in the DFT code (2 atoms): 5 s on 8 vCPUs (AMD EPYC).", "PBEsol single points on r²SCAN's structures, in the DFT code, 3 runs (240 atoms): 574 to 712 s each on 16 vCPUs (Intel Xeon 6975P-C)."]}